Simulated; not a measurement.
{"reaction": "RhClI2 + HI → RhI3 + HCl", "what": "Protolysis in the gas: the I of HI takes the place of Cl on Rh, and that leaves with its H.", "about": "One reaction of two uncharged molecules in the gas. The first is a precursor for atomic layer or chemical vapour deposition, a fragment of one or the product of its earlier exchanges, and the other a co-reactant, etchant, by-product or radical that it may meet. Such reactions run where doses overlap, and are only analogues of those on a surface. The reaction was listed by rule, so the same pair may react faster in another way, and its molecules may never have been made. Each is taken as a monomer, though some, such as BH3 and many of Al's, dimerise. Formulas show which atoms are joined, and no multiple bonds.", "method": {"program": "PySCF 2.15.1, in Gaussian basis sets with density fitting. Elements beyond Kr have scalar-relativistic core potentials, and lighter ones no relativity.", "search": "The learned potential OrbMol-v2 searched each molecule's shapes, conformers and spins. It sought the path from random guesses with the bonds half made, and by drawing the free molecules together, and followed each saddle down on both sides. Isomers of one complex are taken to interconvert freely.", "structures": "The lowest few forms of each molecule and the lowest path's saddles were relaxed in ωB97X-D3(BJ), in def2-TZVP with def2-SVP on C and H. So were that path's intermediates, and the reactants' complex and the deepest one where the potential binds them by over 34 kJ/mol, in one whole spin. That functional also gave the harmonic vibrations (by finite differences), the dipoles, the Mayer bond orders and the Hirshfeld charges, whose free atoms are spherical, spin-restricted Hartree–Fock ones.", "energies": "Single points on those structures in def2-TZVPD, with no counterpoise correction. ωB97M-V is the main method, and each molecule has the spin that is lowest in it. Open shells are unrestricted, and so is a singlet saddle, pair's complex or molecule with a partly filled d shell, where ωB97X-D3(BJ) finds that lower. Those states were tested for stability only in that functional, from which the others start. The d⁰ molecules of Cr, Ru and Os were tested too, unless a doubt says otherwise, but are taken as open shells only where all four functionals prefer that by 8 kJ/mol or more, since exact exchange favours it. Other singlet molecules are restricted and untested. r²SCAN has no exact exchange, and usually puts barriers too low. Spin–orbit coupling is left out, but for the levels of free O, OH and halogen atoms, which are from separate first-order PBE0 runs in our DFT code.", "CCSD(T)": "On restricted Hartree–Fock orbitals with a frozen core, in def2-TZVPP, plus MP2's change on going to def2-QZVPP. It isn't extrapolated to a complete basis. Transition metals' outer s and p shells, and the d shells of Ga to Br and In to I, are correlated in these valence bases with no counterpoise correction, which overbinds their saddles and complexes (by up to 26 kJ/mol, or 39%, in a few tests in MP2).", "thermal_terms": "Ideal gases at 1 bar, of rigid rotors with unscaled harmonic vibrations, each in one conformer. The entropy of modes under about 100 cm⁻¹ is damped by Grimme's formula. All the methods share these terms.", "rates": "Transition-state theory from the free reactants over each saddle, with Eckart's tunnelling. That is in series with their meeting, as hard spheres 5 Å across, and with the products' parting, by detailed balance with such a meeting (or for a single product, with its falling apart at kT/h). They're forward rates, in the limit of high pressure, with any complex in a steady state. An error of 10 kJ/mol changes one eightfold at 300 °C. The shared entropies' error can be tenfold too, and isn't in the spread."}, "known_errors": ["Against measurements on small molecules, ωB97M-V missed three of our five marks. Its reaction enthalpies are off by 7 kJ/mol on average (8%) in 27 cases with no transition metal, which passed, and by 20 (24%) in 14 with one, which missed. Its 16 rates of abstraction are off threefold on average, which passed. Its 12 other rates are off twentyfold, and their changes between like cases by 106%, which missed. The worst are its only two of transition metals: Ti(NMe2)4 with NH3 is ten million times too slow, for no known reason, and Fe(CO)4 with H2, which changes spin, 20,000 times too fast. Its 20 activation energies are off by 7 kJ/mol (42%), which missed. In that order CCSD(T), which lacks that Ti case, is off by 6%, 16%, elevenfold, eightfold and 21%. Four more cases have no calculated rate. Nearly all the rates are of silanes and germanes, and none is of Mo, W, Ru, Rh or Ir, nor of an exchange between centres, a silylation, an addition to an oxo or a transfer of O.", "In 47 random cases with a rate, most of them small, a separate search from other random starts gave one over ten times higher in 1 (2%), by 300,000 times, and over ten times lower in 2.", "DFT refines only the potential's lowest saddle for a stage, unless that fails. "], "molecules": {"RhClI2": {"spin": "singlet", "other_spins_over_it_kJ_mol": {"triplet": {"ωB97M-V": 18.2, "PW6B95-D3(BJ)": 6.0, "PBE0-D3(BJ)": -0.8, "r²SCAN-D4": -13.6}}, "reacting_bonds": ["Rh–Cl 2.16 Å, order 1.10"], "charges_e": ["Rh +0.32"], "dipole_D": 2.08, "symmetry_number": 1}, "HI": {"spin": "singlet", "reacting_bonds": ["H–I 1.61 Å, order 0.99"], "dipole_D": 0.51, "symmetry_number": 1}, "RhI3": {"spin": "singlet", "reacting_bonds": ["Rh–I 2.45 Å, order 1.22"], "charges_e": ["Rh +0.24"], "dipole_D": 1.63, "symmetry_number": 3}, "HCl": {"spin": "singlet", "reacting_bonds": ["H–Cl 1.28 Å, order 0.99"], "dipole_D": 1.26, "symmetry_number": 1}}, "reaction_enthalpy_at_298_K_kJ_mol": {"ωB97M-V": -48.9, "PW6B95-D3(BJ)": -56.0, "PBE0-D3(BJ)": -54.8, "r²SCAN-D4": -48.0, "CCSD(T)": -62.8, "range": "14.8 kJ/mol, 27% of their mean size", "signs": "agree"}, "of_which_zero_point_kJ_mol": 2.4, "reaction_entropy_at_298_K_J_mol_K": -16.4, "ωB97M-V_reaction_free_energy_at_1_bar_kJ_mol": {"100 °C": -42.6, "200 °C": -40.8, "300 °C": -39.0, "400 °C": -37.1}, "paths": [{"whole_spin": "singlet", "tries": 192, "path": "The lowest found. A lower one may exist.", "stages": [{"saddle_between": "the reactants' complex and the products' complex, by descents in DFT", "imaginary_mode_cm-1": "557i", "enthalpy_over_the_free_reactants_at_298_K_kJ_mol": {"ωB97M-V": -32.0, "PW6B95-D3(BJ)": -41.0, "PBE0-D3(BJ)": -48.0, "r²SCAN-D4": -46.3, "CCSD(T)": -45.4, "range": "16.0 kJ/mol, 38% of their mean size", "signs": "agree"}, "of_which_zero_point_kJ_mol": 1.3, "entropy_at_298_K_J_mol_K": -153.6, "parting": ["Rh–Cl 2.34 Å, order 0.73", "H–I 1.70 Å, order 0.77"], "forming": ["Rh–I 2.46 Å, order 0.95", "H–Cl 1.98 Å, order 0.18"], "charge_on_the_first_reactants_atoms_e": -0.31, "structure_Å": "Rh 0.00 0.00 0.00; Cl 0.59 2.09 0.85; I -2.31 0.65 -0.65; I -0.30 -2.38 -0.78; I 0.97 0.86 -2.10; H 1.14 2.18 -1.04"}], "lowest_complexes_found": [{"what": "the products' complex", "enthalpy_over_the_free_reactants_at_298_K_kJ_mol": {"ωB97M-V": -90.9, "PW6B95-D3(BJ)": -94.3, "PBE0-D3(BJ)": -96.2, "r²SCAN-D4": -88.0, "range": "8.2 kJ/mol, 9% of their mean size", "signs": "agree"}, "entropy_at_298_K_J_mol_K": -137.4, "parting": ["Rh–Cl 2.52 Å, order 0.39", "H–I 2.79 Å, order 0.05"], "forming": ["Rh–I 2.48 Å, order 1.11", "H–Cl 1.29 Å, order 0.91"], "charge_on_the_first_reactants_atoms_e": -0.03}, {"what": "the reactants' complex", "enthalpy_over_the_free_reactants_at_298_K_kJ_mol": {"ωB97M-V": -46.3, "PW6B95-D3(BJ)": -47.8, "PBE0-D3(BJ)": -51.0, "r²SCAN-D4": -48.1, "range": "4.7 kJ/mol, 10% of their mean size", "signs": "agree"}, "entropy_at_298_K_J_mol_K": -130.8, "parting": ["Rh–Cl 2.20 Å, order 1.03", "H–I 1.61 Å, order 0.95"], "forming": ["Rh–I 2.71 Å, order 0.51", "H–Cl 2.86 Å, order 0.00"], "charge_on_the_first_reactants_atoms_e": -0.23}]}], "rates": {"°C": [100, 200, 300, 400], "log10_rate_constant_cm3_per_molecule_and_s": {"ωB97M-V": [-10.1, -10.8, -11.3, -11.6], "PW6B95-D3(BJ)": [-9.7, -10.0, -10.5, -10.9], "PBE0-D3(BJ)": [-9.7, -9.7, -10.0, -10.4], "r²SCAN-D4": [-9.7, -9.7, -10.1, -10.5], "CCSD(T)": [-9.7, -9.8, -10.2, -10.6], "range": [0.4, 1.1, 1.3, 1.2]}, "ωB97M-V_log10_chance_per_collision": [-0.5, -1.2, -1.7, -2.0], "ωB97M-V_limited_at_300_°C_by": "a saddle", "ωB97M-V_tunnelling_factor_at_the_highest_saddle": [1.0, 1.0, 1.0, 1.0]}, "doubts": ["Some of these results are doubtful; see the notes after them."], "notes_on_the_results": {"doubts": ["RhClI2 is lower as a triplet in r²SCAN-D4 (14 kJ/mol), but every method's values are for the singlet.", "Its highest saddle lies below the free reactants in electronic energy, where transition-state theory overstates the rate. No barrier was sought on the way into the complex before it."]}, "run_times": ["search over shapes, conformers and spins, with the learned potential OrbMol-v2, 4 runs (2 to 4 atoms): 7 to 32 s each on 4 vCPUs (AMD EPYC, Intel Xeon).", "ωB97X-D3(BJ) relaxations and vibrations, and single points in four functionals, in PySCF, 2 runs (4 atoms): 4,417 to 6,474 s each on 16 vCPUs (AMD EPYC, Intel Xeon).", "ωB97X-D3(BJ) relaxations and vibrations, and single points in four functionals, in PySCF, 2 runs (2 atoms): 8 to 11 s each on 4 vCPUs (AMD EPYC).", "search for a reaction's path, with the learned potential OrbMol-v2, 2 runs (6 atoms): 91 to 246 s each on 16 vCPUs (AMD EPYC).", "ωB97X-D3(BJ) saddle search and vibrations, and single points in four functionals, in PySCF (6 atoms): 2,282 s on 8 vCPUs (AMD EPYC).", "ωB97X-D3(BJ) relaxation of a complex, its vibrations, and single points in four functionals, in PySCF, 2 runs (6 atoms): 898 to 950 s each on 8 vCPUs (AMD EPYC).", "CCSD(T) in a triple-zeta basis, and MP2 in that and a quadruple-zeta one, in PySCF (6 atoms): 1,797 s on 16 vCPUs (AMD EPYC).", "CCSD(T) in a triple-zeta basis, and MP2 in that and a quadruple-zeta one, in PySCF, 2 runs (4 atoms): 511 to 677 s each on 8 vCPUs (AMD EPYC, Intel Xeon).", "CCSD(T) in a triple-zeta basis, and MP2 in that and a quadruple-zeta one, in PySCF, 2 runs (2 atoms): 4 to 5 s each on 4 vCPUs (AMD EPYC)."]}